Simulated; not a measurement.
{"series": "Adsorption of the methylsilanes on α-cristobalite SiO₂(101) with 2.4 OSiMe₃ and 2.4 OH per nm²", "what_changes": "the number of methyl groups", "about": "These values are gathered from the members' own records, and the series may have further members that aren't given here. A pair of members is compared in the methods that have both. The methods disagree on it if two put it in opposite orders, each by more than any stated margin, and it's otherwise too close to tell if one is within that margin. Signs are counted likewise. A percentage is null where the mean size is within the margin. Agreement between methods doesn't show that they're right.", "quantities": [{"quantity": "adsorption energy, in eV", "methods_and_checks": ["Plane-wave PAW DFT, with one adsorbate in a periodic slab's cell. A learned potential proposed the poses, r²SCAN+rVV10 relaxed the best, and the other functionals took its lowest structure, which they relaxed again on metals and left as it was elsewhere, so another form may be lower in them. Each value is for the lowest structure found in which the adsorbate stays whole, counted from the clean slab and the free adsorbate, and is negative for binding. A member that reacted in every start, or in effect in its lowest structure, is missing. Reactions weren't searched for and no barrier was calculated, so a member with no remark on a lower product may be only metastable too. Members can also differ in their cell, as each one's coverage shows, and unlike surfaces in their slab's thickness and in how fully they're ended."], "members": [{"member": "SiH4", "note": "0.6 per nm²; no bond to the surface, reaching below the outermost atoms; its class is unchecked against measurements", "r²SCAN+rVV10": -0.28, "rev-vdW-DF2": -0.25, "RPBE-D3": -0.24, "HSE06-D3": -0.35, "ωB97M-V": -0.34}, {"member": "SiHMe3", "note": "0.6 per nm²; no bond to the surface, reaching below the outermost atoms; its class is unchecked against measurements; its own record has a doubt", "r²SCAN+rVV10": -0.38, "rev-vdW-DF2": -0.36, "RPBE-D3": -0.41, "HSE06-D3": -0.45, "ωB97M-V": -0.45}, {"member": "SiMe4", "note": "0.6 per nm²; no bond to the surface, reaching below the outermost atoms; its class is unchecked against measurements; its own record has a doubt", "r²SCAN+rVV10": -0.35, "rev-vdW-DF2": -0.32, "RPBE-D3": -0.39, "HSE06-D3": -0.41, "ωB97M-V": -0.42}], "agreement": {"margin": 0.05, "all methods": {"on_each_member's_sign": {"agree": 3, "disagree": 0}, "on_each_pair's_order": {"agree": 2, "disagree": 0, "too_close_to_tell": 1}}, "rev-vdW-DF2 against r²SCAN+rVV10": {"on_each_member's_sign": {"agree": 3, "disagree": 0}, "on_each_pair's_order": {"agree": 2, "disagree": 0, "too_close_to_tell": 1}, "mean_difference": 0.0267, "mean_absolute_difference_as_percent_of_the_mean_size": 7.9, "mean_absolute_difference_in_changes_between_members_as_percent_of_their_mean_size": 10.0}, "RPBE-D3 against r²SCAN+rVV10": {"on_each_member's_sign": {"agree": 3, "disagree": 0}, "on_each_pair's_order": {"agree": 2, "disagree": 0, "too_close_to_tell": 1}, "mean_difference": -0.01, "mean_absolute_difference_as_percent_of_the_mean_size": 10.9, "mean_absolute_difference_in_changes_between_members_as_percent_of_their_mean_size": 80.0}, "HSE06-D3 against r²SCAN+rVV10": {"on_each_member's_sign": {"agree": 3, "disagree": 0}, "on_each_pair's_order": {"agree": 2, "disagree": 0, "too_close_to_tell": 1}, "mean_difference": -0.0667, "mean_absolute_difference_as_percent_of_the_mean_size": 19.8, "mean_absolute_difference_in_changes_between_members_as_percent_of_their_mean_size": 10.0}, "ωB97M-V against r²SCAN+rVV10": {"on_each_member's_sign": {"agree": 3, "disagree": 0}, "on_each_pair's_order": {"agree": 2, "disagree": 0, "too_close_to_tell": 1}, "mean_difference": -0.0667, "mean_absolute_difference_as_percent_of_the_mean_size": 19.8, "mean_absolute_difference_in_changes_between_members_as_percent_of_their_mean_size": 10.0}}}]}